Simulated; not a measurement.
{"series": "The 180° wall on (21-30), an IDB* with a kink every 2½ cells, whose step moves those kinks, in bulk AlP that is strained across its polar axis", "what_changes": "the biaxial strain", "about": "These values are gathered from the members' own records, and the series may have further members that aren't given here. A pair of members is compared in the methods that have both. The methods disagree on it if two put it in opposite orders, each by more than any stated margin, and it's otherwise too close to tell if one is within that margin. Signs are counted likewise. A percentage is null where the mean size is within the margin. Agreement between methods doesn't show that they're right.", "quantities": [{"quantity": "the wall's energy, in mJ/m²", "methods_and_checks": ["Plane-wave PAW DFT at 0 K in the DFT code. r²SCAN+rVV10, r²SCAN and PBEsol each have their own structures, and the LDA and HSE06 are single points on the first's, scaled to their own lattices. No directly measured wall energy was found to check these against."], "members": [{"member": "−3%", "r²SCAN+rVV10": 297.5, "r²SCAN": 281.8, "PBEsol": 275.3, "LDA": 290.5, "HSE06": 280.9}, {"member": "0%", "r²SCAN+rVV10": 244.6, "r²SCAN": 231.6, "PBEsol": 226.2, "LDA": 239.3, "HSE06": 231.1}, {"member": "+3%", "r²SCAN+rVV10": 195.0, "r²SCAN": 184.5, "PBEsol": 178.3, "LDA": 189.2, "HSE06": 183.9}], "agreement": {"margin": 2.0, "all methods": {"on_each_member's_sign": {"agree": 3, "disagree": 0}, "on_each_pair's_order": {"agree": 3, "disagree": 0}}, "r²SCAN against r²SCAN+rVV10": {"on_each_member's_sign": {"agree": 3, "disagree": 0}, "on_each_pair's_order": {"agree": 3, "disagree": 0}, "mean_difference": -13.1, "mean_absolute_difference_as_percent_of_the_mean_size": 5.3, "mean_absolute_difference_in_changes_between_members_as_percent_of_their_mean_size": 5.1}, "PBEsol against r²SCAN+rVV10": {"on_each_member's_sign": {"agree": 3, "disagree": 0}, "on_each_pair's_order": {"agree": 3, "disagree": 0}, "mean_difference": -19.1, "mean_absolute_difference_as_percent_of_the_mean_size": 7.8, "mean_absolute_difference_in_changes_between_members_as_percent_of_their_mean_size": 5.4}, "LDA against r²SCAN+rVV10": {"on_each_member's_sign": {"agree": 3, "disagree": 0}, "on_each_pair's_order": {"agree": 3, "disagree": 0}, "mean_difference": -6.03, "mean_absolute_difference_as_percent_of_the_mean_size": 2.5, "mean_absolute_difference_in_changes_between_members_as_percent_of_their_mean_size": 1.7}, "HSE06 against r²SCAN+rVV10": {"on_each_member's_sign": {"agree": 3, "disagree": 0}, "on_each_pair's_order": {"agree": 3, "disagree": 0}, "mean_difference": -13.7, "mean_absolute_difference_as_percent_of_the_mean_size": 5.6, "mean_absolute_difference_in_changes_between_members_as_percent_of_their_mean_size": 5.4}}}, {"quantity": "the barrier to one step of the whole wall, in mJ/m²", "methods_and_checks": ["Plane-wave PAW DFT at 0 K in the DFT code. r²SCAN+rVV10, r²SCAN and PBEsol each have their own structures, and the LDA and HSE06 are single points on the first's, scaled to their own lattices. These barriers are for a periodic cell, and none has been checked against a measurement. In AlN eight defects' effects on one changed by 100% of their mean size, on average, in a cell of twice the area."], "members": [{"member": "−3%", "r²SCAN+rVV10": 194.8, "r²SCAN": 195.5, "PBEsol": 180.9, "LDA": 186.6, "HSE06": 195.5}, {"member": "0%", "r²SCAN+rVV10": 164.7, "r²SCAN": 165.7, "PBEsol": 151.1, "LDA": 155.7, "HSE06": 164.9}, {"member": "+3%", "r²SCAN+rVV10": 142.3, "r²SCAN": 143.6, "PBEsol": 127.9, "LDA": 131.8, "HSE06": 142.2}], "agreement": {"margin": 2.0, "all methods": {"on_each_member's_sign": {"agree": 3, "disagree": 0}, "on_each_pair's_order": {"agree": 3, "disagree": 0}}, "r²SCAN against r²SCAN+rVV10": {"on_each_member's_sign": {"agree": 3, "disagree": 0}, "on_each_pair's_order": {"agree": 3, "disagree": 0}, "mean_difference": 1.0, "mean_absolute_difference_as_percent_of_the_mean_size": 0.6, "mean_absolute_difference_in_changes_between_members_as_percent_of_their_mean_size": 1.1}, "PBEsol against r²SCAN+rVV10": {"on_each_member's_sign": {"agree": 3, "disagree": 0}, "on_each_pair's_order": {"agree": 3, "disagree": 0}, "mean_difference": -14.0, "mean_absolute_difference_as_percent_of_the_mean_size": 8.3, "mean_absolute_difference_in_changes_between_members_as_percent_of_their_mean_size": 1.5}, "LDA against r²SCAN+rVV10": {"on_each_member's_sign": {"agree": 3, "disagree": 0}, "on_each_pair's_order": {"agree": 3, "disagree": 0}, "mean_difference": -9.23, "mean_absolute_difference_as_percent_of_the_mean_size": 5.5, "mean_absolute_difference_in_changes_between_members_as_percent_of_their_mean_size": 4.4}, "HSE06 against r²SCAN+rVV10": {"on_each_member's_sign": {"agree": 3, "disagree": 0}, "on_each_pair's_order": {"agree": 3, "disagree": 0}, "mean_difference": 0.267, "mean_absolute_difference_as_percent_of_the_mean_size": 0.2, "mean_absolute_difference_in_changes_between_members_as_percent_of_their_mean_size": 1.5}}}]}